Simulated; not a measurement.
{"material": "P4/mbm Nb₃Si₂(110) on Cmc2₁ Al₄CO₄(110)", "family": "metals on semiconductors and insulators", "design": {"substrate": "Al4CO4", "film": "Nb3Si2", "fit": 1}, "method": "One abrupt interface between two stoichiometric slabs in vacuum, at 0 K, with the film strained to the substrate. Indices are on the axes of each space group's standard setting. Each crystal was relaxed beforehand in r²SCAN+rVV10 in VASP. The learned potential PET-MAD ranked its faces and endings, and with D3 chose the arrangement, and but for magnetic metals and some other magnets set the film's thinning and inner displacements and each slab's far face, which DFT holds as they are. r²SCAN+rVV10 in our DFT code (PAW, 480 eV, dipole correction) relaxed up to 6 Å on each side of the interface, and the same atoms of each slab alone, for up to three pairs of endings. The values are those of the pair with the highest work of separation less the cost of its two cuts, which is the potential's less what the bare slabs gain in DFT. Band edges are those of the unstrained bulk crystals in HSE06, plus any spin–orbit shift from r²SCAN in VASP, lined up by the atoms' potentials in each slab's middle, and followed to the interface along any field there.", "check_against_measurements": {"summary": "The barriers were compared with published measurements on 249 pairs, whatever face was measured and with a pair's two barriers related by its measured gap, and were 0.45 eV off for electrons and 0.53 for holes (root mean square), with the largest misses on wide gaps. Their differences between two substrates under one metal beat predicting none, though for electrons only narrowly without the gaps of over 5 eV, but those between two metals on one substrate didn't: they were 0.44 eV off against 0.38, though 70% of those measured at 0.2 eV or more had the right sign. The works were compared with those of 62 pairs, mostly from liquid drops on ceramics or glass and then raised by 28% (the median by which the solid metals' calculated surface energies exceed their liquids' measured surface tensions), and were 0.76 J/m² too high on average, most of all on nitrides, SiC and diamond, and their differences were worse than predicting none (1.04 against 0.54 J/m²). The dipole is unchecked. Where two metals' barriers were calculated to differ by 0.65 eV or more, the measured difference was typically a third of that, so a ranking of metals is the calculation's, and may not hold in real contacts. The 25 electron barriers that were calculated at 0.6 eV or less, with 1.5 eV or more for holes, were 0.5 eV too low on average. About a fifth of the library was added after this comparison: most of its magnets, ordered alloys and semimetals, every crystal of over 24 atoms, and those with Pr, Nd or a noble gas. Eleven electron barriers with those metals, seven of them Cr's, were then 0.77 eV off, or 0.43 without Cr on BN, which was 2.2 eV too low. Three more were stopped unfinished.", "properties": {"electron barrier": {"bar": "missed, with an error in a change of substrate of 0.63 eV, against a bar of 0.40 and 1.31 for predicting no change", "least_change_taken_as_resolved": "0.65 eV"}, "hole barrier": {"bar": "missed, with an error in a change of substrate of 0.80 eV, against a bar of 0.40 and 1.71 for predicting no change", "least_change_taken_as_resolved": "0.8 eV"}}, "failed": {"a barrier's change between two metals on one substrate": "an error of 0.44 eV, against a bar of 0.40 and 0.38 for predicting no change", "work of separation": "an error in a change of 1.04 J/m², against a bar of 0.45 and 0.54 for predicting no change"}}, "known_limit": "Against measurements of liquid metals on crystals with a gap, this method's works of separation did worse than predicting no change. They are those of ideal, clean faces, and can be many times the measured ones, above all on diamond, SiC and nitrides.", "warnings": ["Nothing tests how far the two crystals would react in time, or whether this interface could be grown. Other faces, endings or oxygen contents can give very different values."], "substrate": {"formula": "Al4CO4", "space_group": "Cmc2_1", "lattice_lengths_A": [5.732, 8.5, 9.073], "face": "(110)", "cells_in_the_ending": 1, "outer_planes_before_relaxing": "O, Al₂ at 0.7 Å, O at 1.2 Å, CO₂ at 1.8 Å", "on_the_relaxed_bare_face": "each element's outermost atom lies at a depth of 0.0 Å for O, 0.8 Å for Al and 1.8 Å for C", "hse06_gap_eV": 5.21, "r2scan_rvv10_gap_without_spin_orbit_coupling_eV": 4.27, "spin_orbit_coupling_included": false, "bare_ionisation_energy_eV": 7.4, "bare_electron_affinity_eV": 2.19}, "film": {"formula": "Nb3Si2", "space_group": "P4/mbm", "lattice_lengths_A": [6.72, 6.72, 3.497], "face": "(110)", "cells_in_the_ending": 1, "outer_planes_before_relaxing": "NbSi, Si at 1.2 Å, Nb at 1.6 Å, Nb₂ at 2.4 Å (the cut goes through a plane of Nb₂Si₂, and leaves it partly filled, with NbSi)", "on_the_relaxed_bare_face": "each element's outermost atom lies at a depth of 0.0 Å for Si and 0.2 Å for Nb", "note": "The lattice lengths are the unstrained crystal's, and the bare levels the strained film's.", "bare_work_function_eV": 4.46}, "fit": "3 cells of Nb₃Si₂(110) on 2 of Al₄CO₄(110), with [1-10] along [001], in 93.0 Å² and 234 atoms; the film is strained by −2.3% and −4.5% in the plane and +2.8% along its normal", "values": {"electron_barrier_eV": 2.1, "hole_barrier_eV": 3.11, "work_of_separation_J_per_m2": 1.66, "shortest_distance_across_A": 1.72, "interface_dipole_eV": 0.17}, "standard_errors": {}, "definitions": {"electron_barrier_eV": "The substrate's conduction edge less the Fermi level.", "hole_barrier_eV": "The Fermi level less the substrate's valence edge.", "work_of_separation_J_per_m2": "The energy to part the interface into two relaxed slabs, with the film still strained.", "shortest_distance_across_A": "The shortest distance between an atom of the substrate and one of the film.", "interface_dipole_eV": "How far joining raises the film's levels against the substrate's, from where a common vacuum level puts them."}, "search": ["the learned potential PET-MAD, with D3's dispersion, relaxed 32 placings of 3 pairs of endings, and has a work of separation of 1.80 J/m² for this one", "Al₄CO₄ ends, before relaxing and in one cell of its face, in O, Al₂ at 0.7 Å, O at 1.2 Å, CO₂ at 1.8 Å", "Nb₃Si₂ ends, before relaxing and in one cell of its face, in NbSi, Si at 1.2 Å, Nb at 1.6 Å, Nb₂ at 2.4 Å (the cut goes through a plane of Nb₂Si₂, and leaves it partly filled, with NbSi)"], "other_endings": ["in the same DFT with Nb₃Si₂ ending in Si, Nb at 0.4 Å, Nb₂ at 1.2 Å, Nb at 1.9 Å, which ranks 0.20 J/m² behind: electron barrier 1.97 eV, hole barrier 3.24 eV, dipole +0.53 eV and work of separation 1.46 J/m², with a bare work function of 4.69 eV for Nb₃Si₂ and Si–O nearest across (its joined cell's furthest atom, of Al, moved 0.73 Å)", "in the same DFT with Nb₃Si₂ ending in Nb₂Si₂, Si at 1.2 Å, Nb at 1.6 Å, Nb₂ at 2.4 Å, which ranks 0.60 J/m² behind: electron barrier 2.27 eV, hole barrier 2.94 eV, dipole −0.05 eV and work of separation 1.04 J/m², with a bare work function of 4.41 eV for Nb₃Si₂ and Nb–O nearest across (its joined cell's furthest atom, of O, moved 0.77 Å)"], "bonding": "shortest distance across 1.72 Å (Si–O, the film's atom first); contacts within 1.17 times their covalent radii and 0.7 Å of both atoms' shortest: Si–O 2.2 per nm² at 1.72–1.74 Å, Nb–O 7.5 per nm² at 2.08–2.68 Å, Si–Al 2.2 per nm² at 2.45–2.66 Å, Nb–Al 5.4 per nm² at 2.76–3.18 Å", "structure": {"cell_A": [[0.0, 9.073, 0.0], [-10.252, 0.0, 0.0], [0.0, 0.0, 48.0]], "symbols": "O Al Al O C O O Al Al Al Al O O C O Al Al O O Al Al O C O O Al Al Al Al O O C O Al Al O O Al Al O C O O Al Al Al Al O O C O Al Al O O Al Al O C O O Al Al Al Al O O C O Al Al O O Al Al O C O O Al Al Al Al O O C O Al Al O O Al Al O C O O Al Al Al Al O O C O Al Al O O Al Al O C O O Al Al Al Al O O C O Al Al O O Al Al O C O O Al Al Al Al O O C O Al Al O Nb Si Si Nb Nb Nb Nb Si Nb Nb Si Si Si Nb Nb Nb Nb Si Nb Nb Si Si Si Nb Nb Nb Nb Si Nb Si Nb Si Si Nb Nb Nb Nb Si Nb Nb Si Si Si Nb Nb Nb Nb Si Nb Nb Si Si Si Nb Nb Nb Nb Si Nb Si Nb Si Si Nb Nb Nb Nb Si Nb Nb Si Si Si Nb Nb Nb Nb Si Nb Nb Si Si Si Nb Nb Nb Nb Si Nb Si", "substrate_atoms": 144, "positions_from_the_learned_potential_A": [[-4.65, 2.81, 6.91], [-0.74, 1.92, 7.74], [-3.59, 3.63, 7.94], [-0.36, 0.34, 8.2], [-2.01, 2.97, 8.72], [-2.06, 6.01, 8.87], [-4.55, 4.89, 8.77], [-3.65, 6.34, 9.31], [-1.13, 4.62, 9.34], [-0.22, 9.05, 9.88], [-2.66, 1.87, 10.16], [-1.87, 0.31, 10.55], [-4.39, 1.4, 10.57], [-4.39, 7.49, 10.58], [-0.9, 4.81, 11.13], [-2.95, 8.34, 11.55], [-0.35, 6.43, 11.72], [-2.66, 2.72, 11.74], [-1.83, 7.24, 12.32], [-4.15, 1.89, 12.32], [-1.52, 3.8, 12.51], [-3.52, 0.3, 12.93], [-0.09, 2.94, 13.48], [-0.08, 5.94, 13.49], [-2.59, 4.84, 13.56], [-1.81, 6.43, 13.9], [-4.27, 4.53, 14.12], [-3.41, 9.06, 14.7], [-0.75, 1.9, 14.92], [-5.09, 0.3, 15.26], [-2.48, 1.41, 15.33], [-2.47, 7.48, 15.34], [-4.16, 4.84, 15.89], [-1.04, 8.34, 16.3], [-3.55, 6.43, 16.48], [-0.73, 2.71, 16.51], [-5.03, 7.24, 17.06], [-2.21, 1.9, 17.09], [-4.73, 3.8, 17.27], [-1.6, 0.3, 17.68], [-3.29, 2.94, 18.24], [-3.29, 5.94, 18.24], [-0.67, 4.84, 18.31], [-5.02, 6.43, 18.66], [-2.35, 4.53, 18.87], [-1.49, 9.06, 19.45], [-3.95, 1.9, 19.67], [-3.17, 0.3, 20.01], [-0.55, 1.41, 20.08], [-0.55, 7.48, 20.09], [-2.21, 4.81, 20.65], [-4.21, 8.29, 21.04], [-1.6, 6.41, 21.24], [-3.9, 2.7, 21.26], [-3.09, 7.22, 21.84], [-0.32, 1.89, 21.88], [-2.79, 3.79, 22.04], [-4.75, 0.26, 22.39], [-1.38, 2.94, 23.07], [-1.32, 5.92, 22.98], [-3.85, 4.83, 23.1], [-3.03, 6.4, 23.45], [-0.36, 4.53, 23.61], [-4.58, 8.97, 24.14], [-2.2, 2.0, 24.56], [-1.18, 0.43, 25.04], [-3.9, 1.46, 24.69], [-3.63, 7.44, 24.9], [-0.03, 4.93, 25.3], [-2.12, 8.09, 25.97], [-4.78, 6.41, 26.15], [-1.14, 6.89, 26.95], [-9.78, 2.81, 6.91], [-5.86, 1.92, 7.74], [-8.72, 3.63, 7.94], [-5.49, 0.34, 8.2], [-7.13, 2.97, 8.72], [-7.18, 6.01, 8.87], [-9.67, 4.89, 8.77], [-8.78, 6.34, 9.31], [-6.26, 4.62, 9.34], [-5.35, 9.05, 9.88], [-7.78, 1.87, 10.16], [-7.0, 0.31, 10.55], [-9.52, 1.4, 10.57], [-9.52, 7.49, 10.58], [-6.03, 4.81, 11.13], [-8.08, 8.34, 11.55], [-5.48, 6.43, 11.72], [-7.79, 2.72, 11.74], [-6.95, 7.24, 12.32], [-9.27, 1.89, 12.32], [-6.65, 3.8, 12.51], [-8.65, 0.3, 12.93], [-5.22, 2.94, 13.48], [-5.21, 5.94, 13.49], [-7.72, 4.84, 13.56], [-6.94, 6.43, 13.9], [-9.4, 4.53, 14.12], [-8.54, 9.06, 14.7], [-5.87, 1.9, 14.92], [-10.22, 0.3, 15.26], [-7.6, 1.41, 15.33], [-7.6, 7.48, 15.34], [-9.29, 4.84, 15.89], [-6.16, 8.34, 16.3], [-8.68, 6.43, 16.48], [-5.86, 2.71, 16.51], [-10.16, 7.24, 17.06], [-7.34, 1.9, 17.09], [-9.85, 3.8, 17.27], [-6.73, 0.3, 17.68], [-8.42, 2.94, 18.24], [-8.41, 5.94, 18.24], [-5.8, 4.84, 18.31], [-10.14, 6.43, 18.66], [-7.48, 4.53, 18.87], [-6.62, 9.06, 19.45], [-9.08, 1.9, 19.67], [-8.3, 0.3, 20.01], [-5.68, 1.41, 20.08], [-5.67, 7.48, 20.09], [-7.37, 4.84, 20.62], [-9.39, 8.36, 21.09], [-6.78, 6.45, 21.21], [-9.08, 2.7, 21.27], [-8.24, 7.29, 21.83], [-5.37, 1.87, 21.85], [-7.92, 3.79, 22.0], [-10.0, 0.3, 22.5], [-6.44, 2.98, 22.93], [-6.48, 6.0, 22.94], [-8.96, 4.86, 23.01], [-8.21, 6.47, 23.43], [-5.56, 4.58, 23.56], [-9.74, 0.13, 24.3], [-6.94, 1.87, 24.39], [-6.3, 0.17, 24.55], [-8.65, 1.49, 24.73], [-8.88, 7.54, 24.86], [-5.73, 5.02, 25.28], [-7.36, 8.38, 25.74], [-9.74, 6.45, 26.21], [-6.27, 7.3, 26.63], [-8.04, 3.08, 40.91], [-6.33, 1.16, 41.09], [-6.33, 4.91, 40.16], [-8.04, 0.28, 39.33], [-6.33, 7.11, 38.79], [-6.33, 2.58, 38.74], [-8.04, 4.89, 38.04], [-6.33, 0.3, 37.49], [-8.04, 7.84, 36.28], [-8.04, 1.88, 36.3], [-6.33, 6.01, 36.36], [-6.33, 3.73, 36.35], [-6.33, 0.33, 35.11], [-8.04, 4.87, 34.66], [-6.33, 2.6, 33.9], [-6.33, 7.13, 33.9], [-8.04, 0.33, 33.15], [-6.33, 4.87, 32.7], [-8.04, 3.32, 31.49], [-8.04, 6.43, 31.5], [-6.33, 1.47, 31.49], [-6.33, 8.23, 31.43], [-6.36, 4.95, 30.27], [-8.01, 0.33, 29.84], [-6.3, 7.11, 28.78], [-6.33, 2.68, 29.12], [-8.11, 4.88, 28.38], [-6.36, 0.51, 27.8], [-8.11, 2.08, 26.86], [-6.31, 3.96, 26.56], [-1.21, 3.08, 40.91], [-9.75, 1.16, 41.09], [-9.75, 4.91, 40.16], [-1.21, 0.28, 39.33], [-9.75, 7.11, 38.79], [-9.75, 2.58, 38.74], [-1.21, 4.89, 38.04], [-9.75, 0.3, 37.49], [-1.21, 7.84, 36.28], [-1.21, 1.88, 36.3], [-9.75, 6.01, 36.36], [-9.75, 3.73, 36.35], [-9.75, 0.33, 35.11], [-1.21, 4.87, 34.66], [-9.75, 2.6, 33.9], [-9.75, 7.13, 33.9], [-1.21, 0.33, 33.15], [-9.75, 4.87, 32.7], [-1.2, 3.31, 31.52], [-1.21, 6.42, 31.54], [-9.75, 1.47, 31.5], [-9.75, 8.25, 31.45], [-9.76, 4.9, 30.3], [-1.2, 0.33, 29.82], [-9.82, 7.13, 29.01], [-9.74, 2.61, 29.14], [-1.23, 4.87, 28.46], [-9.57, 0.24, 27.78], [-1.14, 1.86, 27.06], [-9.9, 3.86, 26.62], [-4.62, 3.08, 40.91], [-2.92, 1.16, 41.09], [-2.92, 4.91, 40.16], [-4.63, 0.28, 39.33], [-2.91, 7.11, 38.79], [-2.92, 2.58, 38.74], [-4.62, 4.89, 38.04], [-2.92, 0.3, 37.49], [-4.62, 7.84, 36.28], [-4.62, 1.88, 36.3], [-2.91, 6.01, 36.36], [-2.92, 3.73, 36.35], [-2.91, 0.33, 35.11], [-4.62, 4.87, 34.66], [-2.92, 2.6, 33.9], [-2.92, 7.13, 33.9], [-4.62, 0.33, 33.15], [-2.92, 4.87, 32.7], [-4.63, 3.32, 31.5], [-4.62, 6.42, 31.5], [-2.93, 1.47, 31.48], [-2.92, 8.24, 31.43], [-2.89, 4.9, 30.33], [-4.66, 0.31, 29.79], [-2.89, 7.11, 28.95], [-2.92, 2.61, 29.11], [-4.57, 4.81, 28.49], [-3.05, 0.31, 27.84], [-4.57, 2.02, 26.71], [-2.81, 3.85, 26.67]], "relaxed_positions_A": [[-4.65, 2.81, 6.91], [-0.74, 1.92, 7.74], [-3.59, 3.63, 7.94], [-0.36, 0.34, 8.2], [-2.01, 2.97, 8.72], [-2.06, 6.01, 8.87], [-4.55, 4.89, 8.77], [-3.65, 6.34, 9.31], [-1.13, 4.62, 9.34], [-0.22, 9.05, 9.88], [-2.66, 1.87, 10.16], [-1.87, 0.31, 10.55], [-4.39, 1.4, 10.57], [-4.39, 7.49, 10.58], [-0.9, 4.81, 11.13], [-2.95, 8.34, 11.55], [-0.35, 6.43, 11.72], [-2.66, 2.72, 11.74], [-1.83, 7.24, 12.32], [-4.15, 1.89, 12.32], [-1.52, 3.8, 12.51], [-3.52, 0.3, 12.93], [-0.09, 2.94, 13.48], [-0.08, 5.94, 13.49], [-2.59, 4.84, 13.56], [-1.81, 6.43, 13.9], [-4.27, 4.53, 14.12], [-3.41, 9.06, 14.7], [-0.75, 1.9, 14.92], [-5.09, 0.3, 15.26], [-2.48, 1.41, 15.33], [-2.47, 7.48, 15.34], [-4.16, 4.84, 15.89], [-1.04, 8.34, 16.3], [-3.55, 6.43, 16.48], [-0.73, 2.71, 16.51], [-5.03, 7.24, 17.06], [-2.21, 1.9, 17.09], [-4.73, 3.8, 17.27], [-1.6, 0.3, 17.68], [-3.29, 2.94, 18.24], [-3.29, 5.94, 18.24], [-0.67, 4.84, 18.31], [-5.02, 6.43, 18.66], [-2.35, 4.53, 18.87], [-1.49, 9.06, 19.45], [-3.95, 1.9, 19.67], [-3.17, 0.3, 20.01], [-0.55, 1.41, 20.08], [-0.55, 7.48, 20.09], [-2.22, 4.81, 20.65], [-4.21, 8.3, 21.03], [-1.61, 6.42, 21.24], [-3.9, 2.7, 21.26], [-3.1, 7.21, 21.83], [-0.32, 1.9, 21.87], [-2.8, 3.8, 22.05], [-4.72, 0.28, 22.39], [-1.39, 2.93, 23.08], [-1.33, 5.92, 22.99], [-3.87, 4.83, 23.09], [-3.05, 6.4, 23.44], [-0.37, 4.52, 23.61], [-4.59, 8.96, 24.14], [-2.23, 1.99, 24.55], [-1.19, 0.45, 25.06], [-3.92, 1.44, 24.74], [-3.63, 7.43, 24.91], [-0.02, 4.92, 25.33], [-2.14, 8.1, 25.98], [-4.78, 6.4, 26.15], [-1.14, 6.9, 26.96], [-9.78, 2.81, 6.91], [-5.86, 1.92, 7.74], [-8.72, 3.63, 7.94], [-5.49, 0.34, 8.2], [-7.13, 2.97, 8.72], [-7.18, 6.01, 8.87], [-9.67, 4.89, 8.77], [-8.78, 6.34, 9.31], [-6.26, 4.62, 9.34], [-5.35, 9.05, 9.88], [-7.78, 1.87, 10.16], [-7.0, 0.31, 10.55], [-9.52, 1.4, 10.57], [-9.52, 7.49, 10.58], [-6.03, 4.81, 11.13], [-8.08, 8.34, 11.55], [-5.48, 6.43, 11.72], [-7.79, 2.72, 11.74], [-6.95, 7.24, 12.32], [-9.27, 1.89, 12.32], [-6.65, 3.8, 12.51], [-8.65, 0.3, 12.93], [-5.22, 2.94, 13.48], [-5.21, 5.94, 13.49], [-7.72, 4.84, 13.56], [-6.94, 6.43, 13.9], [-9.4, 4.53, 14.12], [-8.54, 9.06, 14.7], [-5.87, 1.9, 14.92], [-10.22, 0.3, 15.26], [-7.6, 1.41, 15.33], [-7.6, 7.48, 15.34], [-9.29, 4.84, 15.89], [-6.16, 8.34, 16.3], [-8.68, 6.43, 16.48], [-5.86, 2.71, 16.51], [-10.16, 7.24, 17.06], [-7.34, 1.9, 17.09], [-9.85, 3.8, 17.27], [-6.73, 0.3, 17.68], [-8.42, 2.94, 18.24], [-8.41, 5.94, 18.24], [-5.8, 4.84, 18.31], [-10.14, 6.43, 18.66], [-7.48, 4.53, 18.87], [-6.62, 9.06, 19.45], [-9.08, 1.9, 19.67], [-8.3, 0.3, 20.01], [-5.68, 1.41, 20.08], [-5.67, 7.48, 20.09], [-7.38, 4.84, 20.63], [-9.39, 8.37, 21.08], [-6.79, 6.46, 21.21], [-9.09, 2.71, 21.27], [-8.26, 7.28, 21.82], [-5.37, 1.88, 21.84], [-7.93, 3.79, 22.0], [-9.99, 0.31, 22.5], [-6.45, 2.97, 22.94], [-6.5, 6.0, 22.95], [-8.98, 4.86, 23.01], [-8.23, 6.47, 23.41], [-5.58, 4.58, 23.56], [-9.76, 0.14, 24.29], [-6.93, 1.83, 24.37], [-6.31, 0.13, 24.52], [-8.61, 1.45, 24.77], [-8.9, 7.54, 24.86], [-5.73, 5.0, 25.29], [-7.38, 8.38, 25.72], [-9.77, 6.47, 26.21], [-6.28, 7.31, 26.62], [-8.05, 3.06, 40.97], [-6.34, 1.14, 41.15], [-6.34, 4.9, 40.22], [-8.05, 0.27, 39.4], [-6.34, 7.09, 38.86], [-6.34, 2.56, 38.81], [-8.05, 4.87, 38.11], [-6.34, 0.28, 37.56], [-8.05, 7.82, 36.35], [-8.05, 1.86, 36.37], [-6.34, 6.0, 36.43], [-6.34, 3.71, 36.42], [-6.34, 0.31, 35.18], [-8.05, 4.85, 34.72], [-6.34, 2.58, 33.97], [-6.34, 7.12, 33.97], [-8.05, 0.31, 33.22], [-6.34, 4.85, 32.76], [-8.04, 3.31, 31.54], [-8.05, 6.42, 31.58], [-6.33, 1.47, 31.55], [-6.33, 8.21, 31.46], [-6.37, 4.97, 30.29], [-8.02, 0.32, 29.91], [-6.32, 7.09, 28.69], [-6.34, 2.68, 29.16], [-8.14, 4.87, 28.42], [-6.37, 0.5, 27.86], [-8.11, 2.08, 26.86], [-6.29, 4.0, 26.61], [-1.21, 3.06, 40.97], [-9.76, 1.14, 41.15], [-9.76, 4.9, 40.22], [-1.21, 0.27, 39.4], [-9.75, 7.09, 38.86], [-9.76, 2.56, 38.81], [-1.21, 4.87, 38.11], [-9.76, 0.28, 37.56], [-1.21, 7.82, 36.35], [-1.21, 1.86, 36.37], [-9.76, 6.0, 36.43], [-9.76, 3.71, 36.42], [-9.76, 0.31, 35.18], [-1.21, 4.85, 34.72], [-9.76, 2.58, 33.97], [-9.76, 7.12, 33.97], [-1.21, 0.31, 33.22], [-9.76, 4.85, 32.76], [-1.21, 3.29, 31.57], [-1.21, 6.4, 31.59], [-9.74, 1.47, 31.56], [-9.76, 8.23, 31.51], [-9.76, 4.9, 30.35], [-1.2, 0.32, 29.89], [-9.81, 7.13, 29.02], [-9.76, 2.59, 29.17], [-1.23, 4.87, 28.53], [-9.55, 0.22, 27.82], [-1.14, 1.85, 27.08], [-9.93, 3.86, 26.64], [-4.63, 3.06, 40.97], [-2.92, 1.14, 41.15], [-2.92, 4.9, 40.22], [-4.63, 0.27, 39.4], [-2.92, 7.09, 38.86], [-2.92, 2.56, 38.81], [-4.63, 4.87, 38.11], [-2.92, 0.28, 37.56], [-4.63, 7.82, 36.35], [-4.63, 1.86, 36.37], [-2.92, 6.0, 36.43], [-2.92, 3.71, 36.42], [-2.92, 0.31, 35.18], [-4.63, 4.85, 34.72], [-2.92, 2.58, 33.97], [-2.92, 7.12, 33.97], [-4.63, 0.31, 33.22], [-2.92, 4.85, 32.76], [-4.64, 3.31, 31.54], [-4.63, 6.4, 31.56], [-2.94, 1.46, 31.55], [-2.92, 8.22, 31.48], [-2.9, 4.88, 30.38], [-4.66, 0.3, 29.88], [-2.89, 7.1, 28.98], [-2.92, 2.58, 29.15], [-4.56, 4.82, 28.52], [-3.05, 0.29, 27.88], [-4.6, 1.99, 26.76], [-2.82, 3.83, 26.74]], "largest_force_eV_per_A": 0.047}, "run_times": ["structure search with the learned potential PET-MAD and D3 (234 atoms): 583 s on 16 vCPUs (AMD EPYC).", "r²SCAN+rVV10 potentials and edges of a bulk crystal in our DFT code (18 atoms): 7 s on 16 vCPUs (AMD EPYC).", "HSE06 band edges of a bulk crystal in our DFT code (18 atoms): 10 s on 16 vCPUs (AMD EPYC).", "r²SCAN+rVV10 relaxation of a slab in our DFT code, 7 runs (90 to 234 atoms): 55 to 890 s each on 16 vCPUs (AMD EPYC, Intel Xeon).", "r²SCAN+rVV10 single point of a slab in our DFT code, 3 runs (234 atoms): 259 to 384 s each on 60 vCPUs (Intel Xeon).", "r²SCAN+rVV10 single point of a slab in our DFT code, 4 runs (90 to 144 atoms): 69 to 141 s each on 16 vCPUs (AMD EPYC, Intel Xeon)."]}